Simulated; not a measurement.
{"formula": "BaSrZnAs2", "space_group": "Cmc2_1", "property": "effective masses", "method": {"name": "r²SCAN+rVV10 without spin–orbit coupling or phonons, as the bare bands' conductivity masses, averaged over each edge's carriers at 300 K", "program": "The DFT code and BoltzTraP2 26.3.1", "known_error": "In our tests against HSE06 with spin–orbit coupling, r²SCAN's mean masses were 8% off for the electrons of 12 semiconductors and 13% off for the holes of nine, which were mostly too light."}, "notes": ["A carrier's mass is the harmonic mean over directions.", "The distance to the next band is the least at one k-point, among the states within 0.1 eV of the edge."], "caution": "The crystal's structure or ground state is in some doubt; see the notes after the results.", "structure": {"cell": {"a": 4.407, "b": 17.105, "c": 7.53}, "sites": [["Ba", "4a", 0, 0.2059, 0], ["Sr", "4a", 0, 0.0292, 0.3151], ["Zn", "4a", 0, 0.4111, 0.1651], ["As", "4a", 0, 0.1594, 0.5867], ["As", "4a", 0, 0.4416, 0.5227]], "relaxed_in": "r²SCAN+rVV10", "starting_structure": "a guess, made by putting other elements into another crystal's structure, and relaxing or resizing it with learned potentials"}, "values": {"electron_mass_mₑ": 0.26, "electron_masses_by_direction_mₑ": {"along a": 0.19, "along c": 0.25, "along b": 0.44}, "electron_density_of_states_mass_mₑ": 0.3, "effective_density_of_conduction_states_at_300_K_per_cm3": 4.1e+18, "conduction_bottom_at": "Γ", "distance_to_the_next_conduction_band_eV": 0.51, "hole_mass_mₑ": 0.42, "hole_masses_by_direction_mₑ": {"along a": 0.21, "along b": 0.67, "along c": 1.1}, "hole_density_of_states_mass_mₑ": 0.49, "effective_density_of_valence_states_at_300_K_per_cm3": 8.7e+18, "valence_top_at": "Γ", "distance_to_the_next_valence_band_eV": 0.08}, "ground_state": {"method": "r²SCAN+rVV10", "program": "dft", "energy_above_hull_meV_per_atom": 0, "magnetic_order": "none"}, "notes_on_the_results": {"notes": ["The remaining notes are on the crystal's structure and ground state.", "At its size, the gap in r²SCAN+rVV10 is typically 20 to 40% too narrow, by our tests, and can be under half the real one."]}, "run_times": {"this_property": ["r²SCAN+rVV10 single point with band energies, 6 runs (10 atoms, 80 k-points): from 15 s (bands at 95 k-points) to 23 s (bands at 320 k-points) on 16 vCPUs (AMD EPYC), summing to 1.9 min.", "BoltzTraP2, band interpolation and Boltzmann transport (10 atoms, 5 bands, 505 irreducible k-points): 23 s on 4 vCPUs (AMD EPYC).", "Together these used 32 vCPU-minutes."]}}